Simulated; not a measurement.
{"series": "Clusters of 6 atoms on monolayer 1T-SnS₂", "what_changes": "the metal", "about": "These values are gathered from the members' own records, and the series may have further members that aren't given here. A pair of members is compared in the methods that have both. The methods disagree on it if two put it in opposite orders, each by more than any stated margin, and it's otherwise too close to tell if one is within that margin. Signs are counted likewise. A percentage is null where the mean size is within the margin. Agreement between methods doesn't show that they're right.", "quantities": [{"quantity": "binding per atom, against lone adatoms, in eV", "methods_and_checks": ["Slab DFT in our DFT code, on the lowest flat and heaped clusters that a search with learned potentials and DFT found. Each semilocal method relaxed those, and any hybrid's or VASP's values are single points. A positive binding is a gain. One that breaks or much stretches a bond of the slab counts as reacted, and is used only where no other was found, or where most clusters react. A cluster is heaped if an atom sits on top of others, or stands over 1.2 Å above one and clearly further from the slab, so an upright one counts. Any other is called flat, and can be tilted, puckered or even three-dimensional. Either may be a saddle. This method missed our own marks against measurements. In r²SCAN+rVV10, dimers' binding on metals had a median error of 47% (0.09 eV; always guessing the measured median gives 34%), too strong in 6 of 14, with the right sign in 10 of 11 changes over 0.1 eV. Lone atoms' binding, nearly all on metals, had a median error of 26% (0.53 eV; always guessing the measured median gives 15%), too strong in 21 of 26, with the right sign in 48 of 62 changes over 0.1 eV. Whether the flat cluster of six is the lower gave the observed wetting in 50 of 59 pairs, and wrongly said 'wets' in 9 and 'does not wet' in 0, while guessing that metals alone are wetted gets 50. No nitride, silica or passivated face was among these. The search can miss a form's lowest cluster, and the slab, its mesh or a sheet's cell can be too small. A search of twice the effort from another seed, on 25 random pairs whose surface mostly stays intact, ended over 0.1 eV lower for 8 of 129 structures and as much higher for 1 (by at most 1.2 eV, or 11% of that one's binding against free atoms). It found 6 forms that the first hadn't, and missed 3. With a denser mesh (and a metal one layer thicker) or a wider sheet, the binding per atom of 12 clusters of four against free atoms moved by at most 0.09 eV (2%). Heaped less flat moved by at most 0.11 eV (10% of its mean size), but for one case whose new search missed the lowest heap, by 2.0 eV."], "members": [{"member": "Ag", "note": "Its own record lists doubts.", "r²SCAN+rVV10": 0.35, "PBEsol": 0.22, "rev-vdW-DF2": 0.22, "HSE06+D3(BJ)": 0.36}, {"member": "Au", "note": "Its own record lists doubts.", "r²SCAN+rVV10": 1.01, "PBEsol": 0.76, "rev-vdW-DF2": 0.76, "HSE06+D3(BJ)": 0.99}, {"member": "Bi", "note": "Its own record lists doubts.", "r²SCAN+rVV10": 1.24, "PBEsol": 0.85, "HSE06+D3(BJ)": 1.24}, {"member": "Cu", "note": "Its flat form's atoms differ in height by 1.8 Å, so that form isn't a level layer. A reacted structure lies 3.7 eV lower in r²SCAN+rVV10. Its own record lists doubts.", "PBEsol": -0.28, "rev-vdW-DF2": -0.24, "HSE06+D3(BJ)": -0.09}, {"member": "In", "note": "A reacted structure lies 0.6 eV lower in r²SCAN+rVV10. Its own record lists doubts.", "r²SCAN+rVV10": -0.1, "PBEsol": -0.15, "HSE06+D3(BJ)": 0.0}, {"member": "Mo", "note": "Its flat form's atoms differ in height by 1.5 Å, so that form isn't a level layer. A reacted structure lies 8.2 eV lower in r²SCAN+rVV10. Its own record lists doubts.", "r²SCAN+rVV10": -0.39, "PBEsol": -0.47, "rev-vdW-DF2": -0.58, "HSE06+D3(BJ)": -0.39}, {"member": "Pd", "note": "Its flat form's atoms differ in height by 1.1 Å, so that form isn't a level layer. A reacted structure lies 1.2 eV lower in r²SCAN+rVV10. Its own record lists doubts.", "r²SCAN+rVV10": -0.2, "HSE06+D3(BJ)": -0.29}, {"member": "Rh", "note": "Its flat form's atoms differ in height by 2.1 Å, so that form isn't a level layer. A reacted structure lies 3.8 eV lower in r²SCAN+rVV10. Its own record lists doubts.", "r²SCAN+rVV10": -0.24, "HSE06+D3(BJ)": -0.39}, {"member": "Ru", "note": "Its flat form's atoms differ in height by 1.5 Å, so that form isn't a level layer. A reacted structure lies 4.6 eV lower in r²SCAN+rVV10. Its own record lists doubts.", "r²SCAN+rVV10": -0.08, "PBEsol": -0.22}, {"member": "Sb", "note": "Its flat form's atoms differ in height by 1.1 Å, so that form isn't a level layer.", "r²SCAN+rVV10": 1.56, "PBEsol": 1.15, "rev-vdW-DF2": 1.03, "HSE06+D3(BJ)": 1.64}, {"member": "Sn", "note": "Its own record lists doubts.", "r²SCAN+rVV10": 0.49, "PBEsol": 0.14, "rev-vdW-DF2": 0.1, "HSE06+D3(BJ)": 0.67}, {"member": "Zn", "note": "Its flat form's atoms differ in height by 1.2 Å, so that form isn't a level layer. Its own record lists doubts.", "r²SCAN+rVV10": 0.49, "PBEsol": 0.28, "rev-vdW-DF2": 0.26, "HSE06+D3(BJ)": 0.56}]}, {"quantity": "energy per atom over the bulk metal, in eV", "methods_and_checks": ["Slab DFT in our DFT code, on the lowest flat and heaped clusters that a search with learned potentials and DFT found. Each semilocal method relaxed those, and any hybrid's or VASP's values are single points. A positive binding is a gain. One that breaks or much stretches a bond of the slab counts as reacted, and is used only where no other was found, or where most clusters react. A cluster is heaped if an atom sits on top of others, or stands over 1.2 Å above one and clearly further from the slab, so an upright one counts. Any other is called flat, and can be tilted, puckered or even three-dimensional. Either may be a saddle. This method missed our own marks against measurements. In r²SCAN+rVV10, dimers' binding on metals had a median error of 47% (0.09 eV; always guessing the measured median gives 34%), too strong in 6 of 14, with the right sign in 10 of 11 changes over 0.1 eV. Lone atoms' binding, nearly all on metals, had a median error of 26% (0.53 eV; always guessing the measured median gives 15%), too strong in 21 of 26, with the right sign in 48 of 62 changes over 0.1 eV. Whether the flat cluster of six is the lower gave the observed wetting in 50 of 59 pairs, and wrongly said 'wets' in 9 and 'does not wet' in 0, while guessing that metals alone are wetted gets 50. No nitride, silica or passivated face was among these. The search can miss a form's lowest cluster, and the slab, its mesh or a sheet's cell can be too small. A search of twice the effort from another seed, on 25 random pairs whose surface mostly stays intact, ended over 0.1 eV lower for 8 of 129 structures and as much higher for 1 (by at most 1.2 eV, or 11% of that one's binding against free atoms). It found 6 forms that the first hadn't, and missed 3. With a denser mesh (and a metal one layer thicker) or a wider sheet, the binding per atom of 12 clusters of four against free atoms moved by at most 0.09 eV (2%). Heaped less flat moved by at most 0.11 eV (10% of its mean size), but for one case whose new search missed the lowest heap, by 2.0 eV."], "members": [{"member": "Ag", "note": "Its own record lists doubts.", "r²SCAN+rVV10": 1.06, "PBEsol": 0.93, "rev-vdW-DF2": 0.84}, {"member": "Au", "note": "Its own record lists doubts.", "r²SCAN+rVV10": 1.28, "PBEsol": 1.09, "rev-vdW-DF2": 1.02}, {"member": "Cu", "note": "Its flat form's atoms differ in height by 1.8 Å, so that form isn't a level layer. A reacted structure lies 3.7 eV lower in r²SCAN+rVV10. Its own record lists doubts.", "r²SCAN+rVV10": 1.16, "PBEsol": 1.0, "rev-vdW-DF2": 0.9}, {"member": "Mo", "note": "Its flat form's atoms differ in height by 1.5 Å, so that form isn't a level layer. A reacted structure lies 8.2 eV lower in r²SCAN+rVV10. Its own record lists doubts.", "r²SCAN+rVV10": 2.02, "PBEsol": 1.77, "rev-vdW-DF2": 1.69}, {"member": "Pd", "note": "Its flat form's atoms differ in height by 1.1 Å, so that form isn't a level layer. A reacted structure lies 1.2 eV lower in r²SCAN+rVV10. Its own record lists doubts.", "r²SCAN+rVV10": 1.06}, {"member": "Rh", "note": "Its flat form's atoms differ in height by 2.1 Å, so that form isn't a level layer. A reacted structure lies 3.8 eV lower in r²SCAN+rVV10. Its own record lists doubts.", "r²SCAN+rVV10": 1.38}, {"member": "Ru", "note": "Its flat form's atoms differ in height by 1.5 Å, so that form isn't a level layer. A reacted structure lies 4.6 eV lower in r²SCAN+rVV10. Its own record lists doubts.", "r²SCAN+rVV10": 1.95, "PBEsol": 1.82}, {"member": "Zn", "note": "Its flat form's atoms differ in height by 1.2 Å, so that form isn't a level layer. Its own record lists doubts.", "r²SCAN+rVV10": 0.75, "PBEsol": 0.6, "rev-vdW-DF2": 0.45}], "agreement": {"margin": 0.04, "all methods": {"on_each_member's_sign": {"agree": 6, "disagree": 0}, "on_each_pair's_order": {"agree": 14, "disagree": 1}}, "PBEsol against r²SCAN+rVV10": {"on_each_member's_sign": {"agree": 6, "disagree": 0}, "on_each_pair's_order": {"agree": 14, "disagree": 1}, "mean_difference": -0.168, "mean_absolute_difference_as_percent_of_the_mean_size": 12.3, "mean_absolute_difference_in_changes_between_members_as_percent_of_their_mean_size": 8.6}, "rev-vdW-DF2 against r²SCAN+rVV10": {"on_each_member's_sign": {"agree": 5, "disagree": 0}, "on_each_pair's_order": {"agree": 10, "disagree": 0}, "mean_difference": -0.274, "mean_absolute_difference_as_percent_of_the_mean_size": 21.9, "mean_absolute_difference_in_changes_between_members_as_percent_of_their_mean_size": 9.4}}}, {"quantity": "heaped less flat, for the whole cluster (positive if flat is lower), in eV", "methods_and_checks": ["Slab DFT in our DFT code, on the lowest flat and heaped clusters that a search with learned potentials and DFT found. Each semilocal method relaxed those, and any hybrid's or VASP's values are single points. A positive binding is a gain. One that breaks or much stretches a bond of the slab counts as reacted, and is used only where no other was found, or where most clusters react. A cluster is heaped if an atom sits on top of others, or stands over 1.2 Å above one and clearly further from the slab, so an upright one counts. Any other is called flat, and can be tilted, puckered or even three-dimensional. Either may be a saddle. This method missed our own marks against measurements. In r²SCAN+rVV10, dimers' binding on metals had a median error of 47% (0.09 eV; always guessing the measured median gives 34%), too strong in 6 of 14, with the right sign in 10 of 11 changes over 0.1 eV. Lone atoms' binding, nearly all on metals, had a median error of 26% (0.53 eV; always guessing the measured median gives 15%), too strong in 21 of 26, with the right sign in 48 of 62 changes over 0.1 eV. Whether the flat cluster of six is the lower gave the observed wetting in 50 of 59 pairs, and wrongly said 'wets' in 9 and 'does not wet' in 0, while guessing that metals alone are wetted gets 50. No nitride, silica or passivated face was among these. The search can miss a form's lowest cluster, and the slab, its mesh or a sheet's cell can be too small. A search of twice the effort from another seed, on 25 random pairs whose surface mostly stays intact, ended over 0.1 eV lower for 8 of 129 structures and as much higher for 1 (by at most 1.2 eV, or 11% of that one's binding against free atoms). It found 6 forms that the first hadn't, and missed 3. With a denser mesh (and a metal one layer thicker) or a wider sheet, the binding per atom of 12 clusters of four against free atoms moved by at most 0.09 eV (2%). Heaped less flat moved by at most 0.11 eV (10% of its mean size), but for one case whose new search missed the lowest heap, by 2.0 eV."], "members": [{"member": "Au", "note": "Its own record lists doubts.", "r²SCAN+rVV10": 0.06, "PBEsol": -0.16, "rev-vdW-DF2": -0.11, "HSE06+D3(BJ)": 0.12}, {"member": "Cu", "note": "Its flat form's atoms differ in height by 1.8 Å, so that form isn't a level layer. A reacted structure lies 3.7 eV lower in r²SCAN+rVV10. Its own record lists doubts.", "r²SCAN+rVV10": -0.39, "PBEsol": -0.42, "rev-vdW-DF2": -0.38, "HSE06+D3(BJ)": -0.65}, {"member": "In", "note": "A reacted structure lies 0.6 eV lower in r²SCAN+rVV10. Its own record lists doubts.", "r²SCAN+rVV10": 0.51, "PBEsol": 0.47, "rev-vdW-DF2": 0.67, "HSE06+D3(BJ)": 0.68}, {"member": "Mo", "note": "Its flat form's atoms differ in height by 1.5 Å, so that form isn't a level layer. A reacted structure lies 8.2 eV lower in r²SCAN+rVV10. Its own record lists doubts.", "r²SCAN+rVV10": -1.98, "PBEsol": -1.81, "HSE06+D3(BJ)": -1.77}, {"member": "Pd", "note": "Its flat form's atoms differ in height by 1.1 Å, so that form isn't a level layer. A reacted structure lies 1.2 eV lower in r²SCAN+rVV10. Its own record lists doubts.", "r²SCAN+rVV10": 0.9, "HSE06+D3(BJ)": 1.09}, {"member": "Rh", "note": "Its flat form's atoms differ in height by 2.1 Å, so that form isn't a level layer. A reacted structure lies 3.8 eV lower in r²SCAN+rVV10. Its own record lists doubts.", "r²SCAN+rVV10": -0.77, "HSE06+D3(BJ)": -0.47}, {"member": "Ru", "note": "Its flat form's atoms differ in height by 1.5 Å, so that form isn't a level layer. A reacted structure lies 4.6 eV lower in r²SCAN+rVV10. Its own record lists doubts.", "r²SCAN+rVV10": -1.32, "PBEsol": -0.2, "HSE06+D3(BJ)": -1.46}, {"member": "Sb", "note": "Its flat form's atoms differ in height by 1.1 Å, so that form isn't a level layer.", "r²SCAN+rVV10": -1.93, "HSE06+D3(BJ)": -1.91}, {"member": "Sn", "note": "Its own record lists doubts.", "r²SCAN+rVV10": 0.07, "PBEsol": 0.04, "rev-vdW-DF2": 0.39, "HSE06+D3(BJ)": 0.54}, {"member": "Zn", "note": "Its flat form's atoms differ in height by 1.2 Å, so that form isn't a level layer. Its own record lists doubts.", "r²SCAN+rVV10": 0.02, "PBEsol": -0.08, "rev-vdW-DF2": -0.01}]}]}